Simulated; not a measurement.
{"material": "P-3m1 TiTe₂(0001) on R-3c CaCO₃(0001)", "family": "metals on semiconductors and insulators", "design": {"substrate": "CaCO3", "film": "TiTe2", "fit": 1}, "method": "One abrupt interface between two stoichiometric slabs in vacuum, at 0 K, with the film strained to the substrate. Indices are on the axes of each space group's standard setting. Each crystal was relaxed beforehand in r²SCAN+rVV10 in VASP. The learned potential PET-MAD ranked its faces and endings, and with D3 chose the arrangement, and but for magnetic metals and some other magnets set the film's thinning and inner displacements and each slab's far face, which DFT holds as they are. r²SCAN+rVV10 in our DFT code (PAW, 480 eV, dipole correction) relaxed up to 6 Å on each side of the interface, and the same atoms of each slab alone, for up to three pairs of endings. The values are those of the pair with the highest work of separation less the cost of its two cuts, which is the potential's less what the bare slabs gain in DFT. Band edges are those of the unstrained bulk crystals in HSE06, plus any spin–orbit shift from r²SCAN in VASP, lined up by the atoms' potentials in each slab's middle, and followed to the interface along any field there.", "check_against_measurements": {"summary": "The barriers were compared with published measurements on 249 pairs, whatever face was measured and with a pair's two barriers related by its measured gap, and were 0.45 eV off for electrons and 0.53 for holes (root mean square), with the largest misses on wide gaps. Their differences between two substrates under one metal beat predicting none, though for electrons only narrowly without the gaps of over 5 eV, but those between two metals on one substrate didn't: they were 0.44 eV off against 0.38, though 70% of those measured at 0.2 eV or more had the right sign. The works were compared with those of 62 pairs, mostly from liquid drops on ceramics or glass and then raised by 28% (the median by which the solid metals' calculated surface energies exceed their liquids' measured surface tensions), and were 0.76 J/m² too high on average, most of all on nitrides, SiC and diamond, and their differences were worse than predicting none (1.04 against 0.54 J/m²). The dipole is unchecked. Where two metals' barriers were calculated to differ by 0.65 eV or more, the measured difference was typically a third of that, so a ranking of metals is the calculation's, and may not hold in real contacts. The 25 electron barriers that were calculated at 0.6 eV or less, with 1.5 eV or more for holes, were 0.5 eV too low on average. About a fifth of the library was added after this comparison: most of its magnets, ordered alloys and semimetals, every crystal of over 24 atoms, and those with Pr, Nd or a noble gas. Eleven electron barriers with those metals, seven of them Cr's, were then 0.77 eV off, or 0.43 without Cr on BN, which was 2.2 eV too low. Three more were stopped unfinished.", "properties": {"electron barrier": {"bar": "missed, with an error in a change of substrate of 0.63 eV, against a bar of 0.40 and 1.31 for predicting no change", "least_change_taken_as_resolved": "0.65 eV"}, "hole barrier": {"bar": "missed, with an error in a change of substrate of 0.80 eV, against a bar of 0.40 and 1.71 for predicting no change", "least_change_taken_as_resolved": "0.8 eV"}}, "failed": {"a barrier's change between two metals on one substrate": "an error of 0.44 eV, against a bar of 0.40 and 0.38 for predicting no change", "work of separation": "an error in a change of 1.04 J/m², against a bar of 0.45 and 0.54 for predicting no change"}}, "known_limit": "Against measurements of liquid metals on crystals with a gap, this method's works of separation did worse than predicting no change. They are those of ideal, clean faces, and can be many times the measured ones, above all on diamond, SiC and nitrides. Our DFT code often warns that a k-mesh, which is shifted off Γ, lacks the crystal's symmetry. For 107 bulk crystals with that warning, the HSE06 gaps were within 0.1 eV of VASP's. Its effect on the slabs is untested.", "warnings": ["Nothing tests how far the two crystals would react in time, or whether this interface could be grown. Other faces, endings or oxygen contents can give very different values."], "caution": "Some of these results are doubtful; see the notes after them.", "substrate": {"formula": "CaCO3", "space_group": "R-3c", "lattice_lengths_A": [5.006, 5.006, 16.782], "face": "(0001)", "cells_in_the_ending": 2, "outer_planes_before_relaxing": "CO₃, Ca₂ at 1.4 Å, C₂O₆ at 2.8 Å", "on_the_relaxed_bare_face": "each element's outermost atom lies at a depth of 0.0 Å for O, 0.1 Å for C and 1.0 Å for Ca", "hse06_gap_eV": 7.13, "r2scan_rvv10_gap_without_spin_orbit_coupling_eV": 5.76, "spin_orbit_coupling_included": false, "bare_ionisation_energy_eV": 7.47, "bare_electron_affinity_eV": 0.34}, "film": {"formula": "TiTe2", "space_group": "P-3m1", "lattice_lengths_A": [3.782, 3.782, 6.66], "face": "(0001)", "cells_in_the_ending": 1, "outer_planes_before_relaxing": "Te, Ti at 1.7 Å", "on_the_relaxed_bare_face": "each element's outermost atom lies at a depth of 0.0 Å for Te and 1.7 Å for Ti", "note": "The lattice lengths are the unstrained crystal's, and the bare levels the strained film's.", "bare_work_function_eV": 5.02}, "fit": "7 cells of TiTe₂(0001) on 4 of CaCO₃(0001), with [41-50] along [1-210], in 86.8 Å² and 182 atoms; the film is strained by +0.1% and +0.1% in the plane and +0.1% along its normal", "values": {"electron_barrier_eV": 4.54, "hole_barrier_eV": 2.59, "work_of_separation_J_per_m2": 0.22, "shortest_distance_across_A": 2.98, "interface_dipole_eV": 0.14}, "standard_errors": {"work_of_separation_J_per_m2": 0.05, "electron_barrier_eV": 0.48, "hole_barrier_eV": 0.48, "interface_dipole_eV": 0.11, "shortest_distance_across_A": 0.16}, "definitions": {"electron_barrier_eV": "The substrate's conduction edge less the Fermi level.", "hole_barrier_eV": "The Fermi level less the substrate's valence edge.", "work_of_separation_J_per_m2": "The energy to part the interface into two relaxed slabs, with the film still strained.", "shortest_distance_across_A": "The shortest distance between an atom of the substrate and one of the film.", "interface_dipole_eV": "How far joining raises the film's levels against the substrate's, from where a common vacuum level puts them.", "standard_errors": "Rough allowances for tied endings, a field in a slab, charge in r²SCAN's bands or a semimetal's gap on the k-mesh. They aren't statistical, and leave out the method's own error."}, "search": ["the learned potential PET-MAD, with D3's dispersion, relaxed 64 placings of 2 pairs of endings, and has a work of separation of 0.23 J/m² for this one", "CaCO₃(0001) is made neutral by a partly filled outer plane, and ends, before relaxing and in 2 cells of its face, in CO₃, Ca₂ at 1.4 Å, C₂O₆ at 2.8 Å", "TiTe₂ ends, before relaxing and in one cell of its face, in Te, Ti at 1.7 Å"], "other_endings": ["in the same DFT with CaCO₃ ending in Ca, C₂O₆ at 1.4 Å, Ca₂ at 2.8 Å, which ranks 0.01 J/m² behind: electron barrier 5.51 eV, hole barrier 1.62 eV, dipole +0.35 eV and work of separation 0.32 J/m², with a bare ionisation energy of 6.29 eV for CaCO₃ and Te–O nearest across (its joined cell's furthest atom, of Ca, moved 0.99 Å)", "another pair of endings ties with the first, in this ranking or in the potential's alone, so its values could have come first"], "bonding": "shortest distance across 2.98 Å (Te–O, the film's atom first); contacts within 1.17 times their covalent radii and 0.7 Å of both atoms' shortest: none", "structure": {"cell_A": [[-10.013, 0.0, 0.0], [5.006, -8.671, 0.0], [0.0, 0.0, 46.08]], "symbols": "C O O O Ca Ca C O O O C O O O Ca Ca C O O O C O O O Ca Ca C O O O C O O O Ca Ca C O O O C O O O Ca Ca C O O O C O O O Ca Ca C O O O C O O O Ca Ca O O C O C O O O Ca Ca C O O O C O O O Ca Ca C O O O C O O O Ca Ca C O O O C O O O Ca Ca C O O O C O O O Ca Ca C O O O C O O O Ca Ca C O O O C O O O Ca Ca O O C O Te Ti Te Te Ti Te Te Ti Te Te Ti Te Te Ti Te Te Ti Te Te Ti Te Te Ti Te Te Ti Te Te Ti Te Te Ti Te Te Ti Te Te Ti Te Te Ti Te", "substrate_atoms": 140, "positions_from_the_learned_potential_A": [[-4.98, -3.11, 7.23], [-3.79, -2.66, 7.13], [-5.22, -4.38, 7.24], [-3.48, -6.64, 7.42], [-2.85, -4.54, 8.19], [-7.19, -4.1, 8.44], [-5.07, -5.79, 9.91], [0.71, -4.65, 9.39], [-6.34, -5.82, 9.72], [-1.94, -2.55, 9.57], [-2.51, -1.39, 9.55], [-4.44, -4.68, 9.92], [-1.27, -5.61, 9.73], [-4.44, -6.89, 10.08], [-0.07, -2.97, 11.05], [-4.93, -2.81, 11.19], [-2.5, -4.34, 12.55], [-0.65, -1.12, 12.55], [-1.21, -4.34, 12.55], [-5.65, -7.55, 12.55], [-7.51, -4.34, 12.55], [-3.15, -5.45, 12.55], [-6.22, -4.34, 12.55], [-3.15, -3.22, 12.55], [-2.5, -1.45, 13.95], [-5.01, -5.78, 13.95], [-5.01, -2.89, 15.35], [0.65, -1.77, 15.35], [-3.79, -7.23, 15.35], [0.65, -4.01, 15.35], [0.0, -2.89, 15.35], [-1.86, -6.11, 15.35], [-1.29, -2.89, 15.35], [-4.36, -4.01, 15.35], [-7.51, -4.34, 16.75], [-2.5, -4.34, 16.75], [-2.5, -1.45, 18.15], [-5.65, -6.9, 18.15], [-1.21, -1.45, 18.15], [-5.65, -4.66, 18.15], [-5.01, -5.78, 18.15], [-3.15, -2.56, 18.15], [-3.72, -5.78, 18.15], [-0.65, -4.66, 18.15], [0.0, -2.89, 19.54], [-5.01, -2.89, 19.54], [-2.45, -4.31, 21.0], [-4.4, -7.58, 20.85], [-3.74, -4.31, 20.94], [-6.86, -5.42, 20.87], [2.48, -4.32, 20.89], [-1.8, -3.2, 21.12], [1.2, -4.35, 20.95], [-1.8, -5.42, 20.93], [-5.02, -5.82, 22.21], [-2.47, -1.35, 22.45], [-0.04, -2.94, 23.99], [-5.64, -3.93, 23.44], [1.22, -3.04, 23.75], [-3.06, -6.1, 23.48], [-4.92, -2.87, 23.53], [-0.72, -4.02, 24.22], [-3.67, -2.93, 23.85], [-0.63, -1.79, 23.95], [-7.19, -4.25, 25.15], [-2.77, -4.59, 25.2], [-4.96, -4.49, 26.09], [-3.97, -6.48, 26.08], [-5.04, -5.78, 26.08], [-6.19, -6.35, 26.0], [-2.48, -7.44, 7.23], [-1.29, -7.0, 7.13], [-7.72, -0.04, 7.24], [-5.99, -2.31, 7.42], [-5.35, -0.2, 8.19], [-4.69, -8.44, 8.44], [-7.57, -1.45, 9.91], [-1.8, -0.31, 9.39], [-8.85, -1.48, 9.72], [0.56, -6.88, 9.57], [-0.0, -5.73, 9.55], [-6.94, -0.34, 9.92], [-3.78, -1.27, 9.73], [-6.94, -2.56, 10.08], [2.43, -7.31, 11.05], [-2.43, -7.15, 11.19], [-5.01, -0.0, 12.55], [1.86, -5.45, 12.55], [-3.72, -0.0, 12.55], [-8.16, -3.22, 12.55], [-10.01, -0.0, 12.55], [-5.65, -1.12, 12.55], [-8.72, -0.0, 12.55], [-0.65, -7.55, 12.55], [0.0, -5.78, 13.95], [-7.51, -1.45, 13.95], [-2.5, -7.23, 15.35], [3.15, -6.11, 15.35], [-6.3, -2.89, 15.35], [3.15, -8.34, 15.35], [2.5, -7.23, 15.35], [-4.36, -1.77, 15.35], [1.21, -7.23, 15.35], [-1.86, -8.34, 15.35], [-10.01, -0.0, 16.75], [-5.01, -0.0, 16.75], [0.0, -5.78, 18.15], [-8.16, -2.56, 18.15], [1.29, -5.78, 18.15], [-8.16, -0.33, 18.15], [-7.51, -1.45, 18.15], [-0.65, -6.9, 18.15], [-6.22, -1.45, 18.15], [-3.15, -0.33, 18.15], [2.5, -7.23, 19.54], [-2.5, -7.23, 19.54], [0.05, -8.64, 20.98], [-6.92, -3.19, 20.85], [-6.25, -0.01, 20.96], [-9.36, -1.13, 20.94], [-0.01, -0.03, 20.89], [0.66, -7.5, 21.11], [-1.29, -0.07, 20.87], [-4.26, -1.04, 20.86], [-7.56, -1.51, 22.34], [0.0, -5.66, 22.48], [2.49, -7.26, 23.81], [-3.14, -8.32, 23.67], [3.72, -7.38, 23.44], [-5.43, -1.72, 23.31], [-2.47, -7.23, 23.66], [1.85, -8.34, 24.13], [-1.19, -7.24, 23.83], [1.91, -6.12, 23.84], [-5.01, -8.45, 25.18], [-5.19, -0.27, 25.06], [-1.9, -8.65, 26.45], [-6.72, -2.08, 25.78], [-7.48, -1.1, 26.2], [-8.74, -1.26, 26.32], [-6.72, -3.55, 38.95], [1.87, -5.21, 37.23], [1.15, -3.14, 35.53], [-6.72, -3.54, 32.38], [1.84, -5.22, 30.71], [1.16, -3.16, 28.95], [-3.14, -2.31, 38.95], [-4.57, -3.97, 37.23], [-5.29, -1.9, 35.53], [-3.12, -2.3, 32.35], [-4.57, -3.95, 30.67], [-5.29, -1.9, 28.94], [-1.0, -8.51, 38.95], [-7.43, -1.49, 37.23], [-3.14, -8.09, 35.53], [-0.99, -8.5, 32.36], [-7.43, -1.49, 30.65], [-3.17, -8.08, 29.03], [0.43, -1.07, 38.95], [-0.99, -2.73, 37.23], [-1.71, -0.66, 35.53], [0.43, -1.1, 32.38], [-0.97, -2.73, 30.62], [-1.7, -0.64, 28.93], [2.58, -7.27, 38.95], [-3.85, -0.25, 37.23], [0.43, -6.85, 35.53], [2.55, -7.28, 32.4], [-3.86, -0.26, 30.64], [0.43, -6.86, 28.93], [-0.28, -4.79, 38.95], [-1.7, -6.45, 37.23], [-2.43, -4.37, 35.53], [-0.31, -4.78, 32.36], [-1.72, -6.47, 30.64], [-2.44, -4.37, 28.9], [-3.86, -6.03, 38.95], [-5.28, -7.69, 37.23], [-6.0, -5.61, 35.53], [-3.84, -6.0, 32.38], [-5.29, -7.69, 30.72], [-6.03, -5.61, 29.08]], "relaxed_positions_A": [[-4.98, -3.11, 7.23], [-3.79, -2.66, 7.13], [-5.22, -4.38, 7.24], [-3.48, -6.64, 7.42], [-2.85, -4.54, 8.19], [-7.19, -4.1, 8.44], [-5.07, -5.79, 9.91], [0.71, -4.65, 9.39], [-6.34, -5.82, 9.72], [-1.94, -2.55, 9.57], [-2.51, -1.39, 9.55], [-4.44, -4.68, 9.92], [-1.27, -5.61, 9.73], [-4.44, -6.89, 10.08], [-0.07, -2.97, 11.05], [-4.93, -2.81, 11.19], [-2.5, -4.34, 12.55], [-0.65, -1.12, 12.55], [-1.21, -4.34, 12.55], [-5.65, -7.55, 12.55], [-7.51, -4.34, 12.55], [-3.15, -5.45, 12.55], [-6.22, -4.34, 12.55], [-3.15, -3.22, 12.55], [-2.5, -1.45, 13.95], [-5.01, -5.78, 13.95], [-5.01, -2.89, 15.35], [0.65, -1.77, 15.35], [-3.79, -7.23, 15.35], [0.65, -4.01, 15.35], [0.0, -2.89, 15.35], [-1.86, -6.11, 15.35], [-1.29, -2.89, 15.35], [-4.36, -4.01, 15.35], [-7.51, -4.34, 16.75], [-2.5, -4.34, 16.75], [-2.5, -1.45, 18.15], [-5.65, -6.9, 18.15], [-1.21, -1.45, 18.15], [-5.65, -4.66, 18.15], [-5.01, -5.78, 18.15], [-3.15, -2.56, 18.15], [-3.72, -5.78, 18.15], [-0.65, -4.66, 18.15], [0.0, -2.89, 19.54], [-5.01, -2.89, 19.54], [-2.44, -4.32, 21.0], [-4.4, -7.57, 20.84], [-3.73, -4.3, 20.94], [-6.85, -5.42, 20.84], [2.48, -4.32, 20.86], [-1.79, -3.21, 21.13], [1.2, -4.36, 20.92], [-1.8, -5.43, 20.93], [-5.03, -5.82, 22.18], [-2.46, -1.35, 22.44], [-0.03, -2.94, 23.95], [-5.65, -3.92, 23.41], [1.23, -3.06, 23.7], [-3.08, -6.11, 23.46], [-4.91, -2.87, 23.5], [-0.72, -4.01, 24.19], [-3.66, -2.94, 23.82], [-0.61, -1.79, 23.92], [-7.19, -4.26, 25.12], [-2.77, -4.59, 25.16], [-4.96, -4.49, 26.06], [-3.95, -6.48, 26.08], [-5.04, -5.78, 26.07], [-6.18, -6.36, 25.98], [-2.48, -7.44, 7.23], [-1.29, -7.0, 7.13], [-7.72, -0.04, 7.24], [-5.99, -2.31, 7.42], [-5.35, -0.2, 8.19], [-4.69, -8.44, 8.44], [-7.57, -1.45, 9.91], [-1.8, -0.31, 9.39], [-8.85, -1.48, 9.72], [0.56, -6.88, 9.57], [-0.0, -5.73, 9.55], [-6.94, -0.34, 9.92], [-3.78, -1.27, 9.73], [-6.94, -2.56, 10.08], [2.43, -7.31, 11.05], [-2.43, -7.15, 11.19], [-5.01, 0.0, 12.55], [1.86, -5.45, 12.55], [-3.72, 0.0, 12.55], [-8.16, -3.22, 12.55], [-10.01, 0.0, 12.55], [-5.65, -1.12, 12.55], [-8.72, 0.0, 12.55], [-0.65, -7.55, 12.55], [0.0, -5.78, 13.95], [-7.51, -1.45, 13.95], [-2.5, -7.23, 15.35], [3.15, -6.11, 15.35], [-6.3, -2.89, 15.35], [3.15, -8.34, 15.35], [2.5, -7.23, 15.35], [-4.36, -1.77, 15.35], [1.21, -7.23, 15.35], [-1.86, -8.34, 15.35], [-10.01, 0.0, 16.75], [-5.01, 0.0, 16.75], [0.0, -5.78, 18.15], [-8.16, -2.56, 18.15], [1.29, -5.78, 18.15], [-8.16, -0.33, 18.15], [-7.51, -1.45, 18.15], [-0.65, -6.9, 18.15], [-6.22, -1.45, 18.15], [-3.15, -0.33, 18.15], [2.5, -7.23, 19.54], [-2.5, -7.23, 19.54], [0.05, -8.64, 20.98], [-6.93, -3.19, 20.82], [-6.24, -0.01, 20.96], [-9.35, -1.13, 20.92], [-0.01, -0.03, 20.87], [0.67, -7.51, 21.12], [-1.29, -0.08, 20.85], [-4.25, -1.04, 20.85], [-7.55, -1.52, 22.31], [0.02, -5.65, 22.47], [2.51, -7.26, 23.78], [-3.1, -8.34, 23.64], [3.73, -7.4, 23.42], [-5.42, -1.71, 23.28], [-2.46, -7.23, 23.64], [1.85, -8.34, 24.1], [-1.18, -7.21, 23.82], [1.94, -6.11, 23.8], [-4.95, -8.44, 25.14], [-5.2, -0.26, 25.03], [-1.93, -8.66, 26.41], [-6.7, -2.09, 25.74], [-7.48, -1.13, 26.16], [-8.74, -1.32, 26.28], [-6.74, -3.55, 39.08], [1.85, -5.2, 37.37], [1.13, -3.13, 35.66], [-6.75, -3.52, 32.42], [1.83, -5.19, 30.76], [1.13, -3.15, 29.0], [-3.16, -2.31, 39.08], [-4.59, -3.96, 37.37], [-5.31, -1.89, 35.66], [-3.15, -2.29, 32.39], [-4.6, -3.94, 30.74], [-5.31, -1.9, 29.0], [-1.02, -8.5, 39.08], [-7.45, -1.49, 37.37], [-3.16, -8.08, 35.66], [-1.01, -8.49, 32.39], [-7.46, -1.46, 30.69], [-3.2, -8.07, 29.05], [0.41, -1.07, 39.08], [-1.01, -2.72, 37.37], [-1.73, -0.65, 35.66], [0.41, -1.08, 32.41], [-1.0, -2.71, 30.69], [-1.73, -0.63, 28.99], [2.56, -7.26, 39.08], [-3.87, -0.25, 37.37], [0.41, -6.85, 35.66], [2.54, -7.27, 32.43], [-3.88, -0.24, 30.7], [0.41, -6.84, 28.99], [-0.3, -4.78, 39.08], [-1.72, -6.44, 37.37], [-2.45, -4.37, 35.66], [-0.33, -4.77, 32.4], [-1.75, -6.45, 30.69], [-2.46, -4.36, 28.98], [-3.88, -6.02, 39.08], [-5.3, -7.68, 37.37], [-6.02, -5.61, 35.66], [-3.87, -6.0, 32.42], [-5.31, -7.66, 30.75], [-6.05, -5.6, 29.1]], "largest_force_eV_per_A": 0.045}, "notes_on_the_results": {"warnings": ["CaCO₃'s bare levels, and so the dipole, are those of its partly filled plane, and may be far from a real surface's. So may the line-up, where the crystals hardly bond."]}, "run_times": ["structure search with the learned potential PET-MAD and D3 (182 atoms): 1,383 s on 16 vCPUs (AMD EPYC).", "r²SCAN+rVV10 potentials and edges of a bulk crystal in our DFT code (10 atoms): 12 s on 16 vCPUs (Intel Xeon).", "HSE06 band edges of a bulk crystal in our DFT code (10 atoms): 6 s on 16 vCPUs (AMD EPYC).", "r²SCAN+rVV10 relaxation of a slab in our DFT code (182 atoms): 3,589 s on 16 vCPUs (Intel Xeon).", "r²SCAN+rVV10 single point of a slab in our DFT code, 5 runs (42 to 182 atoms): 58 to 632 s each on 16 vCPUs (Intel Xeon).", "r²SCAN+rVV10 relaxation of a slab in our DFT code, 4 runs (42 to 182 atoms): 61 to 901 s each on 16 vCPUs (Intel Xeon)."]}